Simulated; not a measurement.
{"series": "Adsorption of B2H6 on wurtzite ZnO(10-10)", "what_changes": "how the surface is ended", "about": "These values are gathered from the members' own records, and the series may have further members that aren't given here. A pair of members is compared in the methods that have both. The methods disagree on it if two put it in opposite orders, each by more than any stated margin, and it's otherwise too close to tell if one is within that margin. Signs are counted likewise. A percentage is null where the mean size is within the margin. Agreement between methods doesn't show that they're right.", "quantities": [{"quantity": "adsorption energy, in eV", "methods_and_checks": ["Plane-wave PAW DFT, with one adsorbate in a periodic slab's cell. A learned potential proposed the poses, r²SCAN+rVV10 relaxed the best, and the other functionals took its lowest structure, which they relaxed again on metals and left as it was elsewhere, so another form may be lower in them. Each value is for the lowest structure found in which the adsorbate stays whole, counted from the clean slab and the free adsorbate, and is negative for binding. A member that reacted in every start, or in effect in its lowest structure, is missing. Reactions weren't searched for and no barrier was calculated, so a member with no remark on a lower product may be only metastable too. Members can also differ in their cell, as each one's coverage shows, and unlike surfaces in their slab's thickness and in how fully they're ended."], "members": [{"member": "bare wurtzite ZnO(10-10)", "note": "0.7 per nm²; H partly bonded to the surface's Zn at 1.99 Å; the search also met a lower product of a reaction, at -1.77 eV in r²SCAN+rVV10; its class is unchecked against measurements", "r²SCAN+rVV10": -0.73, "rev-vdW-DF2": -0.62, "RPBE-D3": -0.71, "HSE06-D3": -0.68, "ωB97M-V": -0.66}, {"member": "fluorinated wurtzite ZnO(10-10), with 11.9 F per nm²", "note": "0.7 per nm²; H partly bonded to the surface's Zn at 2.21 Å; counted from a metastable form of the clean slab; the search also met a lower product of a reaction, at -0.54 eV in r²SCAN+rVV10; its class is unchecked against measurements", "r²SCAN+rVV10": -0.4, "rev-vdW-DF2": -0.27, "RPBE-D3": -0.31, "HSE06-D3": -0.35, "ωB97M-V": -0.37}, {"member": "hydroxylated wurtzite ZnO(10-10), with 3.0 terminal OH, 3.0 bridging OH and 3.0 H₂O per nm²", "note": "0.7 per nm²; no bond to the surface; the search also met a lower product of a reaction, at -0.83 eV in r²SCAN+rVV10; its class is unchecked against measurements", "r²SCAN+rVV10": -0.35, "rev-vdW-DF2": -0.28, "RPBE-D3": -0.34, "HSE06-D3": -0.34, "ωB97M-V": -0.36}], "agreement": {"margin": 0.05, "all methods": {"on_each_member's_sign": {"agree": 3, "disagree": 0}, "on_each_pair's_order": {"agree": 2, "disagree": 0, "too_close_to_tell": 1}}, "rev-vdW-DF2 against r²SCAN+rVV10": {"on_each_member's_sign": {"agree": 3, "disagree": 0}, "on_each_pair's_order": {"agree": 2, "disagree": 0, "too_close_to_tell": 1}, "mean_difference": 0.103, "mean_absolute_difference_as_percent_of_the_mean_size": 20.9, "mean_absolute_difference_in_changes_between_members_as_percent_of_their_mean_size": 15.8}, "RPBE-D3 against r²SCAN+rVV10": {"on_each_member's_sign": {"agree": 3, "disagree": 0}, "on_each_pair's_order": {"agree": 2, "disagree": 0, "too_close_to_tell": 1}, "mean_difference": 0.04, "mean_absolute_difference_as_percent_of_the_mean_size": 8.1, "mean_absolute_difference_in_changes_between_members_as_percent_of_their_mean_size": 21.1}, "HSE06-D3 against r²SCAN+rVV10": {"on_each_member's_sign": {"agree": 3, "disagree": 0}, "on_each_pair's_order": {"agree": 2, "disagree": 0, "too_close_to_tell": 1}, "mean_difference": 0.0367, "mean_absolute_difference_as_percent_of_the_mean_size": 7.4, "mean_absolute_difference_in_changes_between_members_as_percent_of_their_mean_size": 10.5}, "ωB97M-V against r²SCAN+rVV10": {"on_each_member's_sign": {"agree": 3, "disagree": 0}, "on_each_pair's_order": {"agree": 2, "disagree": 0, "too_close_to_tell": 1}, "mean_difference": 0.03, "mean_absolute_difference_as_percent_of_the_mean_size": 7.4, "mean_absolute_difference_in_changes_between_members_as_percent_of_their_mean_size": 21.1}}}]}